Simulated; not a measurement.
{"series": "Local modes of B_i in 4H-SiC, by charge", "what_changes": "the charge", "about": "These values are gathered from the members' own records, and the series may have further members that aren't given here. A pair of members is compared in the methods that have both. The methods disagree on it if two put it in opposite orders, each by more than any stated margin, and it's otherwise too close to tell if one is within that margin. Signs are counted likewise. A percentage is null where the mean size is within the margin. Agreement between methods doesn't show that they're right.", "quantities": [{"quantity": "the harmonic wavenumber of the highest local vibrational mode of the defect's light atoms and their neighbours, in cm⁻¹", "methods_and_checks": ["Plane-wave PAW DFT in VASP, by finite displacements, in cells of 64 to 224 sites. Each method relaxes the defect itself, on one fixed lattice. A mode counts as local only outside the host's phonon bands, so a defect with none may still vibrate faster than one whose mode lies in a gap between them. Another method's value is for the mode that is highest in r²SCAN, though it may not be that method's own highest. It's r²SCAN's value times their ratio, which may be from a smaller cell or fewer k-points. A small v is a vacancy. For modes of heavier atoms, r²SCAN passed a check against 45 measured lines in semiconductors, with none in an oxide. It found no mode for one. Its harmonic values of the rest were 2.0% off on average and 9% at worst, and its changes between defects in one host were 8% off, with the right sign in 269 of the 270 that were over 3%. HSE06 was about 2% off, and PBEsol and RPBE 3 to 4% too low."], "members": [{"member": "+1", "note": "In r²SCAN it lies in the gap between the host's phonon bands, from 627 to 740 cm⁻¹. It's mostly a motion of the atoms about the light ones.", "r²SCAN": 697.0, "HSE06": 707.0, "PBEsol": 695.0, "RPBE": 695.0}, {"member": "+2", "note": "In r²SCAN no such mode was found."}, {"member": "+3", "note": "In r²SCAN it lies in the gap between the host's phonon bands, from 627 to 740 cm⁻¹. The light atom with the largest share is B (19%), which is nearest to C at 1.74 Å and C at 1.74 Å.", "r²SCAN": 658.0, "HSE06": 666.0, "PBEsol": 652.0, "RPBE": 655.0}], "agreement": {"margin": 10.0, "all methods": {"on_each_member's_sign": {"agree": 2, "disagree": 0}, "on_each_pair's_order": {"agree": 1, "disagree": 0}}, "HSE06 against r²SCAN": {"on_each_member's_sign": {"agree": 2, "disagree": 0}, "on_each_pair's_order": {"agree": 1, "disagree": 0}, "mean_difference": 9.0, "mean_absolute_difference_as_percent_of_the_mean_size": 1.3, "mean_absolute_difference_in_changes_between_members_as_percent_of_their_mean_size": 5.1}, "PBEsol against r²SCAN": {"on_each_member's_sign": {"agree": 2, "disagree": 0}, "on_each_pair's_order": {"agree": 1, "disagree": 0}, "mean_difference": -4.0, "mean_absolute_difference_as_percent_of_the_mean_size": 0.6, "mean_absolute_difference_in_changes_between_members_as_percent_of_their_mean_size": 10.3}, "RPBE against r²SCAN": {"on_each_member's_sign": {"agree": 2, "disagree": 0}, "on_each_pair's_order": {"agree": 1, "disagree": 0}, "mean_difference": -2.5, "mean_absolute_difference_as_percent_of_the_mean_size": 0.4, "mean_absolute_difference_in_changes_between_members_as_percent_of_their_mean_size": 2.6}}}]}